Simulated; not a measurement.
{"series": "Selective deposition: each precursor on a layer of SiMe₂(C₂H₄CF₃)(NMe₂) [(dimethylamino)dimethyl(3,3,3-trifluoropropyl)silane] on amorphous SiO₂ with 4.1 OH per nm²", "what_changes": "the precursor", "about": "These values are gathered from the members' own records, and the series may have further members that aren't given here. A pair of members is compared in the methods that have both. The methods disagree on it if two put it in opposite orders, each by more than any stated margin, and it's otherwise too close to tell if one is within that margin. Signs are counted likewise. A percentage is null where the mean size is within the margin. Agreement between methods doesn't show that they're right.", "quantities": [{"quantity": "the whole precursor's adsorption energy on the full layer, in eV", "methods_and_checks": ["Plane-wave PAW DFT on slabs in the DFT code. Learned potentials proposed the structures, r²SCAN+rVV10 converged them, and any other method is a single point on those. Energies have no zero-point terms. Each member has the fastest of its searched reactions, by transition-state theory at 250 °C and 10 Pa, so the sort can change along the series. A product can fall back until its by-product leaves, or until a further step uses it up, which is assumed to take a second. An H atom that splits off an arriving molecule on a metal is assumed not to return. The layer is one packing in a small periodic cell, on an ideal slab, and a missing molecule repeats in every cell. A real layer has a range of gaps, and boundaries and dirt, and can spread aside to make room. A co-reactant can also change it, as by hydrolysing a silane's remaining ligands. So these numbers don't say whether a real film grows. No barrier in a layer has been checked against a measurement. Forty cases on layers were searched again, from another seed and with twice the effort. In r²SCAN+rVV10, 76 bound states moved by 0.06 eV on average (5% of the binding), and three were lower by 0.2 to 0.9 eV. 126 reactions' tops moved by 0.15 eV (13% of their mean distance from the gas's level): 12 were lower by 0.2 to 1.3 eV, and 14 higher by 0.2 to 1.0. So the fastest rate at 250 °C moved over a hundredfold on 17 of 75 faces. Both searches share their potentials and their rules for sites, and can miss the same path. These are calculated steps on ideal slabs, and no forecast of whether or where a film grows, even where the methods agree. A rule that we built on such steps called 22 of 50 published cases of selective deposition rightly (44%), where always saying “no selectivity” gets 25."], "members": [{"member": "HfCl₄ [hafnium tetrachloride]", "r²SCAN+rVV10": -0.69, "rev-vdW-DF2": -0.41, "optB88-vdW": -0.74, "HSE06-D3(BJ)": -0.63, "ωB97M-V": -0.82}, {"member": "MoCl₅ [molybdenum pentachloride]", "r²SCAN+rVV10": -0.63, "rev-vdW-DF2": -0.5, "optB88-vdW": -0.81, "HSE06-D3(BJ)": -0.69}, {"member": "MoO₂Cl₂ [dichlorodioxomolybdenum]", "r²SCAN+rVV10": -0.55, "rev-vdW-DF2": -0.44, "optB88-vdW": -0.67, "HSE06-D3(BJ)": -0.55, "ωB97M-V": -0.54}, {"member": "Ru(EtCp)₂ [bis(ethylcyclopentadienyl)ruthenium]", "r²SCAN+rVV10": -0.81, "rev-vdW-DF2": -0.68, "optB88-vdW": -1.09, "HSE06-D3(BJ)": -0.73, "ωB97M-V": -0.94}, {"member": "Ru(tmm)(CO)₃ [tricarbonyl(trimethylenemethane)ruthenium]", "r²SCAN+rVV10": -0.65, "rev-vdW-DF2": -0.54, "optB88-vdW": -0.84, "HSE06-D3(BJ)": -0.57, "ωB97M-V": -0.65}], "agreement": {"margin": 0.1, "all methods": {"on_each_member's_sign": {"agree": 5, "disagree": 0}, "on_each_pair's_order": {"agree": 2, "disagree": 1, "too_close_to_tell": 7}}, "rev-vdW-DF2 against r²SCAN+rVV10": {"on_each_member's_sign": {"agree": 5, "disagree": 0}, "on_each_pair's_order": {"agree": 4, "disagree": 0, "too_close_to_tell": 6}, "mean_difference": 0.152, "mean_absolute_difference_as_percent_of_the_mean_size": 22.8, "mean_absolute_difference_in_changes_between_members_as_percent_of_their_mean_size": 62.1}, "optB88-vdW against r²SCAN+rVV10": {"on_each_member's_sign": {"agree": 5, "disagree": 0}, "on_each_pair's_order": {"agree": 4, "disagree": 0, "too_close_to_tell": 6}, "mean_difference": -0.164, "mean_absolute_difference_as_percent_of_the_mean_size": 24.6, "mean_absolute_difference_in_changes_between_members_as_percent_of_their_mean_size": 91.4}, "HSE06-D3(BJ) against r²SCAN+rVV10": {"on_each_member's_sign": {"agree": 5, "disagree": 0}, "on_each_pair's_order": {"agree": 2, "disagree": 0, "too_close_to_tell": 8}, "mean_difference": 0.032, "mean_absolute_difference_as_percent_of_the_mean_size": 8.4, "mean_absolute_difference_in_changes_between_members_as_percent_of_their_mean_size": 62.1}, "ωB97M-V against r²SCAN+rVV10": {"on_each_member's_sign": {"agree": 4, "disagree": 0}, "on_each_pair's_order": {"agree": 4, "disagree": 0, "too_close_to_tell": 2}, "mean_difference": -0.0625, "mean_absolute_difference_as_percent_of_the_mean_size": 10.0, "mean_absolute_difference_in_changes_between_members_as_percent_of_their_mean_size": 67.1}}}, {"quantity": "the energy of the fastest reaction's top on the full layer, from the reactants, in eV", "methods_and_checks": ["Plane-wave PAW DFT on slabs in the DFT code. Learned potentials proposed the structures, r²SCAN+rVV10 converged them, and any other method is a single point on those. Energies have no zero-point terms. Each member has the fastest of its searched reactions, by transition-state theory at 250 °C and 10 Pa, so the sort can change along the series. A product can fall back until its by-product leaves, or until a further step uses it up, which is assumed to take a second. An H atom that splits off an arriving molecule on a metal is assumed not to return. The layer is one packing in a small periodic cell, on an ideal slab, and a missing molecule repeats in every cell. A real layer has a range of gaps, and boundaries and dirt, and can spread aside to make room. A co-reactant can also change it, as by hydrolysing a silane's remaining ligands. So these numbers don't say whether a real film grows. No barrier in a layer has been checked against a measurement. Forty cases on layers were searched again, from another seed and with twice the effort. In r²SCAN+rVV10, 76 bound states moved by 0.06 eV on average (5% of the binding), and three were lower by 0.2 to 0.9 eV. 126 reactions' tops moved by 0.15 eV (13% of their mean distance from the gas's level): 12 were lower by 0.2 to 1.3 eV, and 14 higher by 0.2 to 1.0. So the fastest rate at 250 °C moved over a hundredfold on 17 of 75 faces. Both searches share their potentials and their rules for sites, and can miss the same path. These are calculated steps on ideal slabs, and no forecast of whether or where a film grows, even where the methods agree. A rule that we built on such steps called 22 of 50 published cases of selective deposition rightly (44%), where always saying “no selectivity” gets 25."], "members": [{"member": "HfCl₄ [hafnium tetrachloride]", "note": "O–H* + HfCl₄ → O–HfCl₃* + HCl.", "r²SCAN+rVV10": 0.19, "rev-vdW-DF2": 0.41, "optB88-vdW": 0.09, "HSE06-D3(BJ)": 0.29, "ωB97M-V": 0.13}, {"member": "MoCl₅ [molybdenum pentachloride]", "note": "O–H* + MoCl₅ → O–MoCl₄* + HCl.", "r²SCAN+rVV10": 0.48, "rev-vdW-DF2": 0.7, "optB88-vdW": 0.38, "HSE06-D3(BJ)": 0.53}, {"member": "MoO₂Cl₂ [dichlorodioxomolybdenum]", "note": "O–H* + MoO₂Cl₂ → O–MoO₂Cl* + HCl.", "r²SCAN+rVV10": 0.31, "rev-vdW-DF2": 0.5, "optB88-vdW": 0.22, "HSE06-D3(BJ)": 0.32, "ωB97M-V": 0.3}, {"member": "Ru(EtCp)₂ [bis(ethylcyclopentadienyl)ruthenium]", "note": "O–H* + Ru(EtCp)₂ → O–Ru(EtCp)* + EtCpH.", "r²SCAN+rVV10": 1.97, "rev-vdW-DF2": 2.19, "optB88-vdW": 1.62, "HSE06-D3(BJ)": 2.44, "ωB97M-V": 2.11}, {"member": "Ru(tmm)(CO)₃ [tricarbonyl(trimethylenemethane)ruthenium]", "note": "O–H* + Ru(tmm)(CO)₃ → O–Ru(CO)₃(tmm·H)*. Its top is a constrained structure, and no saddle.", "r²SCAN+rVV10": 0.95, "rev-vdW-DF2": 1.1, "optB88-vdW": 0.74, "HSE06-D3(BJ)": 1.06, "ωB97M-V": 0.87}], "agreement": {"margin": 0.1, "all methods": {"on_each_member's_sign": {"agree": 4, "disagree": 0, "too_close_to_tell": 1}, "on_each_pair's_order": {"agree": 9, "disagree": 0, "too_close_to_tell": 1}}, "rev-vdW-DF2 against r²SCAN+rVV10": {"on_each_member's_sign": {"agree": 5, "disagree": 0}, "on_each_pair's_order": {"agree": 9, "disagree": 0, "too_close_to_tell": 1}, "mean_difference": 0.2, "mean_absolute_difference_as_percent_of_the_mean_size": 25.6, "mean_absolute_difference_in_changes_between_members_as_percent_of_their_mean_size": 4.0}, "optB88-vdW against r²SCAN+rVV10": {"on_each_member's_sign": {"agree": 4, "disagree": 0, "too_close_to_tell": 1}, "on_each_pair's_order": {"agree": 10, "disagree": 0}, "mean_difference": -0.17, "mean_absolute_difference_as_percent_of_the_mean_size": 21.8, "mean_absolute_difference_in_changes_between_members_as_percent_of_their_mean_size": 15.0}, "HSE06-D3(BJ) against r²SCAN+rVV10": {"on_each_member's_sign": {"agree": 5, "disagree": 0}, "on_each_pair's_order": {"agree": 9, "disagree": 0, "too_close_to_tell": 1}, "mean_difference": 0.148, "mean_absolute_difference_as_percent_of_the_mean_size": 19.0, "mean_absolute_difference_in_changes_between_members_as_percent_of_their_mean_size": 23.3}, "ωB97M-V against r²SCAN+rVV10": {"on_each_member's_sign": {"agree": 4, "disagree": 0}, "on_each_pair's_order": {"agree": 6, "disagree": 0}, "mean_difference": -0.0025, "mean_absolute_difference_as_percent_of_the_mean_size": 8.5, "mean_absolute_difference_in_changes_between_members_as_percent_of_their_mean_size": 11.9}}}, {"quantity": "the whole precursor's adsorption energy on the layer with one molecule missing, in eV", "methods_and_checks": ["Plane-wave PAW DFT on slabs in the DFT code. Learned potentials proposed the structures, r²SCAN+rVV10 converged them, and any other method is a single point on those. Energies have no zero-point terms. Each member has the fastest of its searched reactions, by transition-state theory at 250 °C and 10 Pa, so the sort can change along the series. A product can fall back until its by-product leaves, or until a further step uses it up, which is assumed to take a second. An H atom that splits off an arriving molecule on a metal is assumed not to return. The layer is one packing in a small periodic cell, on an ideal slab, and a missing molecule repeats in every cell. A real layer has a range of gaps, and boundaries and dirt, and can spread aside to make room. A co-reactant can also change it, as by hydrolysing a silane's remaining ligands. So these numbers don't say whether a real film grows. No barrier in a layer has been checked against a measurement. Forty cases on layers were searched again, from another seed and with twice the effort. In r²SCAN+rVV10, 76 bound states moved by 0.06 eV on average (5% of the binding), and three were lower by 0.2 to 0.9 eV. 126 reactions' tops moved by 0.15 eV (13% of their mean distance from the gas's level): 12 were lower by 0.2 to 1.3 eV, and 14 higher by 0.2 to 1.0. So the fastest rate at 250 °C moved over a hundredfold on 17 of 75 faces. Both searches share their potentials and their rules for sites, and can miss the same path. These are calculated steps on ideal slabs, and no forecast of whether or where a film grows, even where the methods agree. A rule that we built on such steps called 22 of 50 published cases of selective deposition rightly (44%), where always saying “no selectivity” gets 25."], "members": [{"member": "HfCl₄ [hafnium tetrachloride]", "r²SCAN+rVV10": -0.92, "rev-vdW-DF2": -0.71, "optB88-vdW": -1.0, "HSE06-D3(BJ)": -0.99, "ωB97M-V": -1.01}, {"member": "MoCl₅ [molybdenum pentachloride]", "r²SCAN+rVV10": -0.89, "rev-vdW-DF2": -0.71, "optB88-vdW": -1.04, "HSE06-D3(BJ)": -0.96}, {"member": "MoO₂Cl₂ [dichlorodioxomolybdenum]", "r²SCAN+rVV10": -0.78, "rev-vdW-DF2": -0.62, "optB88-vdW": -0.86, "HSE06-D3(BJ)": -0.87, "ωB97M-V": -0.79}, {"member": "Ru(EtCp)₂ [bis(ethylcyclopentadienyl)ruthenium]", "r²SCAN+rVV10": -1.16, "rev-vdW-DF2": -1.04, "optB88-vdW": -1.47, "HSE06-D3(BJ)": -1.2, "ωB97M-V": -1.28}, {"member": "Ru(tmm)(CO)₃ [tricarbonyl(trimethylenemethane)ruthenium]", "r²SCAN+rVV10": -0.66, "rev-vdW-DF2": -0.6, "optB88-vdW": -0.93, "HSE06-D3(BJ)": -0.75, "ωB97M-V": -0.75}], "agreement": {"margin": 0.1, "all methods": {"on_each_member's_sign": {"agree": 5, "disagree": 0}, "on_each_pair's_order": {"agree": 5, "disagree": 0, "too_close_to_tell": 5}}, "rev-vdW-DF2 against r²SCAN+rVV10": {"on_each_member's_sign": {"agree": 5, "disagree": 0}, "on_each_pair's_order": {"agree": 6, "disagree": 0, "too_close_to_tell": 4}, "mean_difference": 0.146, "mean_absolute_difference_as_percent_of_the_mean_size": 16.6, "mean_absolute_difference_in_changes_between_members_as_percent_of_their_mean_size": 31.6}, "optB88-vdW against r²SCAN+rVV10": {"on_each_member's_sign": {"agree": 5, "disagree": 0}, "on_each_pair's_order": {"agree": 7, "disagree": 0, "too_close_to_tell": 3}, "mean_difference": -0.178, "mean_absolute_difference_as_percent_of_the_mean_size": 20.2, "mean_absolute_difference_in_changes_between_members_as_percent_of_their_mean_size": 57.0}, "HSE06-D3(BJ) against r²SCAN+rVV10": {"on_each_member's_sign": {"agree": 5, "disagree": 0}, "on_each_pair's_order": {"agree": 8, "disagree": 0, "too_close_to_tell": 2}, "mean_difference": -0.072, "mean_absolute_difference_as_percent_of_the_mean_size": 8.2, "mean_absolute_difference_in_changes_between_members_as_percent_of_their_mean_size": 10.5}, "ωB97M-V against r²SCAN+rVV10": {"on_each_member's_sign": {"agree": 4, "disagree": 0}, "on_each_pair's_order": {"agree": 5, "disagree": 0, "too_close_to_tell": 1}, "mean_difference": -0.0775, "mean_absolute_difference_as_percent_of_the_mean_size": 8.8, "mean_absolute_difference_in_changes_between_members_as_percent_of_their_mean_size": 20.1}}}, {"quantity": "the energy of the fastest reaction's top on the layer with one molecule missing, from the reactants, in eV", "methods_and_checks": ["Plane-wave PAW DFT on slabs in the DFT code. Learned potentials proposed the structures, r²SCAN+rVV10 converged them, and any other method is a single point on those. Energies have no zero-point terms. Each member has the fastest of its searched reactions, by transition-state theory at 250 °C and 10 Pa, so the sort can change along the series. A product can fall back until its by-product leaves, or until a further step uses it up, which is assumed to take a second. An H atom that splits off an arriving molecule on a metal is assumed not to return. The layer is one packing in a small periodic cell, on an ideal slab, and a missing molecule repeats in every cell. A real layer has a range of gaps, and boundaries and dirt, and can spread aside to make room. A co-reactant can also change it, as by hydrolysing a silane's remaining ligands. So these numbers don't say whether a real film grows. No barrier in a layer has been checked against a measurement. Forty cases on layers were searched again, from another seed and with twice the effort. In r²SCAN+rVV10, 76 bound states moved by 0.06 eV on average (5% of the binding), and three were lower by 0.2 to 0.9 eV. 126 reactions' tops moved by 0.15 eV (13% of their mean distance from the gas's level): 12 were lower by 0.2 to 1.3 eV, and 14 higher by 0.2 to 1.0. So the fastest rate at 250 °C moved over a hundredfold on 17 of 75 faces. Both searches share their potentials and their rules for sites, and can miss the same path. These are calculated steps on ideal slabs, and no forecast of whether or where a film grows, even where the methods agree. A rule that we built on such steps called 22 of 50 published cases of selective deposition rightly (44%), where always saying “no selectivity” gets 25."], "members": [{"member": "HfCl₄ [hafnium tetrachloride]", "note": "O–H* + HfCl₄ → O–HfCl₃* + HCl.", "r²SCAN+rVV10": -0.3, "rev-vdW-DF2": -0.18, "optB88-vdW": -0.44, "HSE06-D3(BJ)": -0.37, "ωB97M-V": -0.26}, {"member": "MoCl₅ [molybdenum pentachloride]", "note": "O–H* + MoCl₅ → O–MoCl₄* + HCl.", "r²SCAN+rVV10": -0.05, "rev-vdW-DF2": 0.09, "optB88-vdW": -0.21, "HSE06-D3(BJ)": -0.09}, {"member": "MoO₂Cl₂ [dichlorodioxomolybdenum]", "note": "O–H* + MoO₂Cl₂ → O–MoO₂Cl* + HCl.", "r²SCAN+rVV10": 0.03, "rev-vdW-DF2": 0.22, "optB88-vdW": 0.03, "HSE06-D3(BJ)": 0.04, "ωB97M-V": 0.16}, {"member": "Ru(EtCp)₂ [bis(ethylcyclopentadienyl)ruthenium]", "note": "O–H* + Ru(EtCp)₂ → O–Ru(EtCp)* + EtCpH. Its top is a constrained structure, and no saddle.", "r²SCAN+rVV10": 1.4, "rev-vdW-DF2": 1.49, "optB88-vdW": 0.95, "HSE06-D3(BJ)": 1.61, "ωB97M-V": 1.59}, {"member": "Ru(tmm)(CO)₃ [tricarbonyl(trimethylenemethane)ruthenium]", "note": "O–H* + Ru(tmm)(CO)₃ → O–Ru(CO)₃(tmm·H)*.", "r²SCAN+rVV10": 0.67, "rev-vdW-DF2": 0.74, "optB88-vdW": 0.39, "HSE06-D3(BJ)": 0.73, "ωB97M-V": 0.7}], "agreement": {"margin": 0.1, "all methods": {"on_each_member's_sign": {"agree": 3, "disagree": 0, "too_close_to_tell": 2}, "on_each_pair's_order": {"agree": 9, "disagree": 0, "too_close_to_tell": 1}}, "rev-vdW-DF2 against r²SCAN+rVV10": {"on_each_member's_sign": {"agree": 3, "disagree": 0, "too_close_to_tell": 2}, "on_each_pair's_order": {"agree": 9, "disagree": 0, "too_close_to_tell": 1}, "mean_difference": 0.122, "mean_absolute_difference_as_percent_of_the_mean_size": 24.9, "mean_absolute_difference_in_changes_between_members_as_percent_of_their_mean_size": 7.0}, "optB88-vdW against r²SCAN+rVV10": {"on_each_member's_sign": {"agree": 3, "disagree": 0, "too_close_to_tell": 2}, "on_each_pair's_order": {"agree": 9, "disagree": 0, "too_close_to_tell": 1}, "mean_difference": -0.206, "mean_absolute_difference_as_percent_of_the_mean_size": 42.0, "mean_absolute_difference_in_changes_between_members_as_percent_of_their_mean_size": 25.2}, "HSE06-D3(BJ) against r²SCAN+rVV10": {"on_each_member's_sign": {"agree": 3, "disagree": 0, "too_close_to_tell": 2}, "on_each_pair's_order": {"agree": 9, "disagree": 0, "too_close_to_tell": 1}, "mean_difference": 0.034, "mean_absolute_difference_as_percent_of_the_mean_size": 15.9, "mean_absolute_difference_in_changes_between_members_as_percent_of_their_mean_size": 16.0}, "ωB97M-V against r²SCAN+rVV10": {"on_each_member's_sign": {"agree": 3, "disagree": 0, "too_close_to_tell": 1}, "on_each_pair's_order": {"agree": 6, "disagree": 0}, "mean_difference": 0.0975, "mean_absolute_difference_as_percent_of_the_mean_size": 16.3, "mean_absolute_difference_in_changes_between_members_as_percent_of_their_mean_size": 9.9}}}]}